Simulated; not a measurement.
{"title": "Electromigration barriers: the Zr interstitial in Al3Zr", "crystal": {"formula": "Al3Zr", "structure": "D023", "space group": "I4/mmm (139)", "r²SCAN conventional cell's edges in Å, and its angles": [4.002, 4.002, 17.224, 90.0, 90.0, 90.0]}, "method": "Plane-wave PAW DFT in our DFT code, in a periodic cell of 128 sites, at the perfect crystal's lattice at 0 K, with no spin–orbit coupling or zero-point energy. The learned potential PET-MAD proposed the starting structures, and gives none of the values. Structures and vibrations are r²SCAN's, without spin, with 0.25 eV of Gaussian smearing and k-points about 0.22 Å⁻¹ apart. Energies are single points on an interpolated mesh that is three times as fine, extrapolated from 0.15 eV of smearing to none, each with a search for lower electronic and magnetic states at 0.36 Å⁻¹. PBEsol and RPBE take those structures, scaled to their own volumes of the crystal. The smooth cutoff's middle is 360 eV in r²SCAN and 360 eV in the others. Each energy is corrected to zero pressure, by r²SCAN's stress and bulk modulus. The vibrations of form 2, form 3, the saddle of hop 3 and the saddle of hop 5 were run separately, in 31 minutes on an H100, and aren't among its listed runs.", "lab_check": "This method missed its lab check. The main method differed from the measured values of 12 energies of vacancies' formation and migration by 12% on average; 5 elements' activation energies of self-diffusion by 3% on average; 5 elements' diffusion coefficients at high temperatures by a factor of 6.9 on average (all too low); 7 tracers' activation energies in compounds by 27% on average (5 too high); and 4 tracers' diffusion coefficients in compounds by a factor of 110 on average (all too low). Those are in Al, Co, Cu, Mo, MoSi2, Ni2Si, Ni3Al, NiAl, TiAl and W, and we found no firm value for Ru, Rh or Ir. Only the compounds' tracers were outside our limits. Compounds were taken as exactly stoichiometric, though a slight excess of one element can move their energies by more than these misses.", "our_tests": "In r²SCAN, in five or six crystals of high symmetry, cells of over twice the size moved 24 single defects' formation energies by 2% on average (0.13 eV at most), and 10 vacancies' barriers by 2% (0.08 eV). One of those cells' 9 searches for an interstitial missed its lowest form, by 0.2 eV. Denser k-points moved such energies by under 1% on average, and prefactors by up to threefold. A second search, on another potential, repeated 20 of 20 defects' barriers, and VASP's single points differed on 13 by under 1% on average (0.04 eV at most). A search can still miss a lower form or route. ", "about": "As this defect travels it carries 1 Zr atom with it. A migration barrier is the highest saddle of the lowest route found on which the defect advances without end, over the lowest form that has the same atoms, which needn't lie on that route. How much it carries depends on its number too, so the activation energy adds its formation energy, with atoms taken from or given to the bulk. That is an effective energy at 300 °C, with the chemical potentials that the bulk's single defects set at the exact composition. Rates are from classical harmonic transition-state theory, with the forms in equilibrium with each other, and are poor for barriers under about 0.15 eV. All methods use r²SCAN's vibrations of all the free atoms, in which any mode under 1.0 THz counts as that, but for a saddle's unstable one. Diffusion is that of a walk on the listed hops. A hop with no prefactor of its own takes that of r²SCAN's limiting one, and a form with no vibrations of its own takes the entropy of r²SCAN's lowest. The walk's count of parallel paths can be threefold off. The temperatures stand for a working chip, an accelerated test and the hottest step in making its wiring, at zero pressure. The current's force isn't calculated here. Lengths are in Å, volumes in Å³, charges in e and moments in μB. Bader charges are rough, and are left out where the program found their basins unstable. In r²SCAN the Zr interstitial rests at 0 K as Zr on Al's site and Al interstitial, which is 0.03 eV lower, and its barrier counts from there.", "search": {"about": "The potential tried the extra atom's hops, alone and in exchange with a neighbour. The defect could have at most two further misplaced atoms or empty sites, within about 5 Å. It sought no saddle over 7 eV. r²SCAN screened the likely hops by single points, and refined the lowest routes by climbing-image elastic bands.", "on the potential": {"forms": 13, "elastic bands": 275}, "in r²SCAN": {"single points": 25, "relaxations": 7, "elastic bands": 8}}, "effective formation energy of its lowest form, eV": {"r²SCAN": 3.68, "PBEsol": 3.75, "RPBE": 3.45, "spread": "0.30 eV, or 8% of their mean size"}, "binding energy of form 1 against its parts far apart (Zr on Al's site and Al interstitial), in eV, positive if bound": {"r²SCAN": 0.23, "PBEsol": 0.2, "RPBE": 0.19}, "supercell": [[8.0032, -8.0032, 0.0], [-8.0032, -8.0032, 0.0], [0.0, 0.0, -17.2244]], "perfect crystal, in r²SCAN": {"Al": {"mean Bader charge": -0.28, "mean Bader volume": 17.48}, "Zr": {"mean Bader charge": 0.82, "mean Bader volume": 16.5}}, "forms, with energies over each method's lowest": [{"form": 1, "energy, eV": {"r²SCAN": 0.0, "PBEsol": 0.0, "RPBE": 0.0}, "in r²SCAN": {"parts": [{"part": "Zr on Al's site", "site's multiplicity and symmetry": "4, 4mm", "neighbours": {"Al": "4 at 2.92, 4 at 3.06, 1 at 3.26", "Zr": "4 at 2.95"}}, {"part": "Al interstitial", "neighbours": {"Al": "1 at 2.39, 4 at 2.49", "Zr": "4 at 3.05"}}], "dumbbell": "Al and Al share Al's site, 2.39 Å apart along about ⟨001⟩.", "the parts' distances from each other, from an antisite's lattice site": [5.56], "other atoms far off any site, with that distance": [["Al", 1.16]], "structure": {"elements, in order": "Al96Zr33", "positions": [[-0.0171, -10.0041, -8.6017], [-2.0009, -8.0203, -8.6018], [0.0584, -10.0041, -4.322], [-2.0008, -7.9449, -4.322], [-2.0009, -10.0041, -13.8304], [2.0148, -12.0245, 0.0107], [0.2186, -10.0041, -0.1485], [2.0219, -12.0398, -12.9066], [0.2704, -10.004, -12.8124], [0.0119, -12.0169, -10.7207], [0.0031, -12.008, -6.4541], [4.0067, -10.0041, -8.6001], [2.0004, -8.0047, -8.5968], [4.0186, -10.004, -4.3152], [2.0189, -7.9897, -4.3242], [2.0277, -10.0041, -2.2448], [2.0186, -10.004, -15.0867], [-4.0002, -6.0028, -8.5968], [2.0004, -12.0035, -8.5967], [-4.0151, -5.9842, -4.3242], [2.019, -12.0184, -4.3242], [-6.0024, -6.0024, -2.161], [-6.0024, -6.0024, -15.0642], [-2.0009, -7.7846, -0.1486], [-4.0214, -5.9884, 0.0107], [-2.0008, -7.7327, -12.8125], [-4.0365, -5.9812, -12.9068], [-4.0136, -7.9912, -10.7212], [-4.0048, -8.0001, -6.4541], [-0.0015, -6.0028, -8.5967], [-2.0009, -3.9965, -8.6001], [0.0135, -5.9842, -4.3242], [-2.0008, -3.9845, -4.3152], [-2.0008, -5.9754, -2.2447], [-2.0009, -5.9846, -15.0873], [2.0147, -7.9835, 0.0107], [0.0196, -5.9884, 0.0106], [2.0219, -7.9683, -12.9067], [0.0348, -5.9812, -12.9067], [0.0119, -7.9913, -10.7209], [0.0031, -8.0002, -6.454], [4.0029, -6.0022, -8.5968], [2.0011, -4.0003, -8.5968], [3.988, -6.0207, -4.3242], [1.9825, -4.0152, -4.3242], [2.0007, -6.0025, -2.1608], [2.0007, -6.0024, -15.0643], [6.0024, -7.9977, -0.0034], [3.9819, -6.0164, 0.0106], [6.0024, -8.0051, -12.9112], [3.9666, -6.0236, -12.9067], [4.0032, -8.005, -10.7593], [4.0022, -8.004, -6.4372], [-0.0015, -14.0054, -8.5968], [-2.0009, -11.9879, -8.6018], [0.0135, -14.0239, -4.3242], [-2.0009, -12.0633, -4.3221], [6.0023, -6.0294, -2.2449], [6.0025, -6.0203, -15.0872], [-2.0008, -4.0071, -0.0034], [3.9961, -10.004, -0.0033], [-2.0009, -3.9997, -12.9111], [4.0036, -10.004, -12.9111], [-3.9999, -4.0, -10.7593], [-4.001, -4.001, -6.4371], [-0.0052, -2.0008, -8.6001], [6.0023, -8.0085, -8.6001], [-0.0172, -2.0008, -4.3153], [6.0023, -8.0203, -4.3153], [-2.0008, -2.0007, -2.1571], [-2.0009, -2.0008, -15.0647], [1.9868, -4.0213, 0.0106], [0.0055, -2.0008, -0.0034], [1.9796, -4.0365, -12.9067], [-0.002, -2.0009, -12.9111], [-0.0017, -3.9999, -10.7592], [-0.0007, -4.001, -6.4372], [-3.9846, -10.0041, -8.6018], [-6.0021, -8.0046, -8.5968], [-4.0601, -10.004, -4.3221], [-6.0207, -7.9896, -4.3242], [1.974, -2.0008, -2.245], [1.9829, -2.0009, -15.0872], [-2.0009, -12.2235, -0.1485], [-4.2203, -10.004, -0.1485], [-2.0008, -12.2754, -12.8124], [-4.2723, -10.0041, -12.8125], [3.9895, -4.0137, -10.721], [3.9983, -4.0048, -6.4542], [-6.0164, -7.9836, 0.0106], [0.0197, -14.0197, 0.0106], [-6.0236, -7.9683, -12.9068], [0.0348, -14.0268, -12.9067], [-0.0017, -0.0017, -10.7594], [-0.0007, -0.0007, -6.4372], [-2.0008, -10.0041, 1.0029], [-2.0009, -10.0041, -6.5043], [-2.0009, -10.0041, -10.7146], [-0.0601, -11.9447, -15.1625], [0.085, -12.0899, -2.0909], [1.9989, -10.0041, -6.5613], [2.0138, -10.0042, -10.6275], [-6.0025, -6.0025, -6.58], [-6.0024, -6.0024, -10.6344], [-3.9416, -8.0634, -15.1624], [-4.0866, -7.9181, -2.0909], [-2.0009, -6.0042, -6.5613], [-2.0008, -5.9894, -10.6275], [-0.0602, -8.0633, -15.1625], [0.085, -7.9183, -2.0909], [2.0007, -6.0025, -6.58], [2.0007, -6.0025, -10.6343], [4.004, -8.0056, -15.1682], [4.0091, -8.0108, -2.0549], [6.0023, -6.0007, -6.5612], [6.0023, -6.0156, -10.6275], [-3.9993, -3.9991, -15.1682], [-3.9941, -3.994, -2.0549], [-2.0009, -2.0008, -6.5667], [-2.0008, -2.0008, -10.6536], [-0.0025, -3.9992, -15.1682], [-0.0075, -3.994, -2.055], [2.0026, -2.0008, -6.5613], [1.9877, -2.0008, -10.6275], [4.0617, -3.9416, -15.1624], [3.9164, -4.0868, -2.0909], [-0.0024, -0.0025, -15.1682], [-0.0076, -0.0075, -2.0549], [-2.001, -10.0041, -2.2572]]}}}, {"form": 2, "energy, eV": {"r²SCAN": 0.03, "PBEsol": 0.18, "RPBE": 0.13}, "in r²SCAN": {"parts": [{"part": "Zr interstitial", "neighbours": {"Al": "4 at 2.58, 2 at 2.77"}}], "other atoms far off any site, with that distance": [["Al", 0.61], ["Al", 0.61]], "its vibrations' entropy over form 1's, with thermal expansion, in k": -0.6, "its share of these defects at 300 °C": 0.12}}, {"form": 3, "energy, eV": {"r²SCAN": 0.15, "PBEsol": 0.13, "RPBE": 0.12}, "in r²SCAN": {"parts": [{"part": "Zr on Al's site", "site's multiplicity and symmetry": "4, 4mm"}, {"part": "Al interstitial", "neighbours": {"Al": "1 at 2.37, 2 at 2.47, 2 at 2.49", "Zr": "2 at 3.03"}}], "dumbbell": "Al and Al share Al's site, 2.37 Å apart along about ⟨001⟩.", "the parts' distances from each other, from an antisite's lattice site": [4.25], "other atoms far off any site, with that distance": [["Al", 1.12]], "its vibrations' entropy over form 1's, with thermal expansion, in k": 0.3, "its share of these defects at 300 °C": 0.18}}, {"form": 4, "energy, eV": {"r²SCAN": 0.45, "PBEsol": 0.41, "RPBE": 0.37}, "in r²SCAN": {"parts": [{"part": "Zr on Al's site", "site's multiplicity and symmetry": "4, -4m2"}, {"part": "Al interstitial", "neighbours": {"Al": "1 at 2.37, 4 at 2.48", "Zr": "2 at 3.04"}}], "dumbbell": "Al and Al share Al's site, 2.37 Å apart along about ⟨001⟩.", "the parts' distances from each other, from an antisite's lattice site": [4.59], "other atoms far off any site, with that distance": [["Al", 1.1]]}}, {"form": 5, "energy, eV": {"r²SCAN": 0.73, "PBEsol": 0.65, "RPBE": 0.62}, "in r²SCAN": {"parts": [{"part": "Zr on Al's site", "site's multiplicity and symmetry": "4, -4m2"}, {"part": "Al interstitial", "neighbours": {"Al": "1 at 2.36, 1 at 2.44, 2 at 2.46", "Zr": "1 at 2.61, 2 at 2.99"}}], "dumbbell": "Al and Al share Al's site, 2.36 Å apart along about ⟨01-2⟩.", "the parts' distances from each other, from an antisite's lattice site": [2.32], "other atoms far off any site, with that distance": [["Al", 1.11]]}}, {"form": 6, "energy, eV": {"r²SCAN": 1.12, "PBEsol": 1.07, "RPBE": 1.01}, "in r²SCAN": {"parts": [{"part": "Zr on Al's site", "site's multiplicity and symmetry": "4, mmm."}, {"part": "Al interstitial", "neighbours": {"Al": "1 at 2.37, 4 at 2.48"}}], "dumbbell": "Al and Al share Al's site, 2.37 Å apart along about ⟨001⟩.", "the parts' distances from each other, from an antisite's lattice site": [4.0], "other atoms far off any site, with that distance": [["Al", 1.06]]}}, {"form": 7, "energy, eV": {"r²SCAN": 1.14, "PBEsol": 1.0, "RPBE": 0.95}, "in r²SCAN": {"parts": [{"part": "Zr on Al's site", "site's multiplicity and symmetry": "4, mmm."}, {"part": "Al interstitial", "neighbours": {"Al": "1 at 2.37, 4 at 2.48", "Zr": "2 at 3.03"}}], "dumbbell": "Al and Al share Al's site, 2.37 Å apart along about ⟨001⟩.", "the parts' distances from each other, from an antisite's lattice site": [5.67], "other atoms far off any site, with that distance": [["Al", 1.05]]}}], "hops, with energies likewise": [{"hop": 1, "from form": 6, "to form": 2, "moves": ["Al goes 1.72 Å, from off the sites to Al's site", "Zr goes 1.53 Å, from Al's site to off the sites", "Al goes 1.2 Å along about ⟨001⟩, from off the sites to Al's site"], "saddle, eV": {"r²SCAN": 1.17, "PBEsol": 1.24, "RPBE": 1.16}}, {"hop": 2, "from form": 5, "to form": 4, "moves": ["Al goes 2.06 Å, from Al's site to off the sites", "Al goes 2.04 Å, from off the sites to Al's site", "Al goes 1.12 Å along about ⟨001⟩, from off the sites to Al's site", "Al goes 1.1 Å along about ⟨001⟩, from Al's site to off the sites"], "saddle, eV": {"r²SCAN": 1.6, "PBEsol": 1.41, "RPBE": 1.33}}, {"hop": 3, "from form": 7, "to form": 6, "moves": ["Al goes 1.95 Å, from off the sites to Al's site", "Al goes 1.94 Å, from Al's site to off the sites", "Al goes 1.01 Å along about ⟨001⟩, from off the sites to Al's site"], "saddle, eV": {"r²SCAN": 1.91, "PBEsol": 1.7, "RPBE": 1.6}, "r²SCAN Vineyard prefactor from form 1, THz": 7.9}, {"hop": 4, "from form": 6, "to form": 6, "moves": ["Al goes 2.02 Å, from Al's site to off the sites", "Al goes 2.02 Å, from off the sites to Al's site", "Al goes 1.24 Å along about ⟨01-2⟩, from Al's site to off the sites", "Al goes 1.24 Å along about ⟨012⟩, from off the sites to Al's site"], "saddle, eV": {"r²SCAN": 1.93, "PBEsol": 1.67, "RPBE": 1.59}, "r²SCAN Vineyard prefactor from form 1, THz": 4.7}, {"hop": 5, "from form": 7, "to form": 7, "moves": ["Al goes 1.95 Å, from off the sites to Al's site", "Al goes 1.95 Å, from Al's site to off the sites", "Al goes 1.01 Å along about ⟨001⟩, from Al's site to off the sites", "Al goes 1.01 Å along about ⟨001⟩, from off the sites to Al's site"], "saddle, eV": {"r²SCAN": 1.95, "PBEsol": 1.72, "RPBE": 1.62}, "r²SCAN Vineyard prefactor from form 1, THz": 7.7}, {"hop": 6, "from form": 5, "to form": 4, "moves": ["Al goes 2.25 Å, from Al's site to off the sites", "Al goes 2.24 Å, from off the sites to Al's site", "Al goes 1.07 Å along about ⟨001⟩, from off the sites to Al's site", "Al goes 1.07 Å along about ⟨001⟩, from Al's site to off the sites"], "saddle, eV": {"r²SCAN": 2.37, "PBEsol": 2.25, "RPBE": 2.09}}, {"hop": 7, "from form": 2, "to form": 5, "moves": ["Zr goes 3.4 Å, from off the sites to Zr's site", "Zr goes 2.83 Å, from Zr's site to Al's site", "Al goes 2.31 Å, from Al's site to off the sites", "Al swings aside and back", "Al goes 1.11 Å along about ⟨001⟩, from Al's site to off the sites"], "saddle, eV": {"r²SCAN": 4.53, "PBEsol": 4.12, "RPBE": 4.08}, "r²SCAN Vineyard prefactor from form 1, THz": 74.0, "note": "To within 0.15 Å, its saddle is also that of this hop in another orientation, and they share its rate in the diffusion."}], "directions": {"in the basal plane": {"the hops in one period of r²SCAN's route, each in some orientation and sense": [4, 1, 1], "limiting hop": {"r²SCAN": 4, "PBEsol": 4, "RPBE": 4}, "migration barrier, eV": {"r²SCAN": 1.93, "PBEsol": 1.67, "RPBE": 1.59, "spread": "0.34 eV, or 20% of their mean size"}, "each method's limiting saddle over the plain Zr interstitial, eV": {"r²SCAN": 1.9, "PBEsol": 1.49, "RPBE": 1.46}, "activation energy, with its formation, eV": {"r²SCAN": 5.61, "PBEsol": 5.43, "RPBE": 5.04, "spread": "0.57 eV, or 11% of their mean size"}, "r²SCAN migration volume": 8.0, "rates": {"r²SCAN unstable mode, i THz": 3.1, "r²SCAN Vineyard prefactor from form 1, in the fixed cell, THz": 4.7, "prefactor with thermal expansion, as used, THz": 41.0, "log10 of the passages over one such saddle each way, per second, over the number of defects in the lowest form": {"100 °C": {"r²SCAN": -12.4, "PBEsol": -9.0, "RPBE": -7.8, "spread": 4.6}, "300 °C": {"r²SCAN": -3.3, "PBEsol": -1.1, "RPBE": -0.4, "spread": 2.9}, "400 °C": {"r²SCAN": -0.8, "PBEsol": 1.1, "RPBE": 1.7, "spread": 2.5}}}, "log10 of the defect's own diffusion coefficient at 300 °C, in cm²/s": {"r²SCAN": -18.0, "PBEsol": -15.9, "RPBE": -15.1}, "limiting saddle, in r²SCAN": {"moving atoms": [{"element": "Al", "off the straight line": 0.07, "neighbours": {"Al": "3 at 2.46, 1 at 2.52, 1 at 2.82", "Zr": "1 at 2.75, 2 at 2.94"}}, {"element": "Al", "off the straight line": 0.07, "neighbours": {"Al": "3 at 2.46, 1 at 2.52, 1 at 2.82", "Zr": "1 at 2.75, 2 at 2.94"}}, {"element": "Al", "off the straight line": 0.13, "neighbours": {"Al": "1 at 2.52, 1 at 2.61, 2 at 2.65", "Zr": "1 at 2.73, 2 at 2.82, 2 at 2.90"}}, {"element": "Al", "off the straight line": 0.13, "neighbours": {"Al": "1 at 2.52, 1 at 2.61, 2 at 2.65", "Zr": "1 at 2.73, 2 at 2.82, 2 at 2.90"}}], "structure": {"elements, in order": "Al96Zr33", "positions": [[-2.0453, -8.0022, -8.6728], [0.0, -11.2293, -4.615], [-2.2658, -7.9053, -4.2345], [-1.9628, -10.004, -2.2323], [-1.9964, -10.004, -15.0545], [2.0069, -12.0023, 0.0164], [0.0, -10.004, -0.0139], [1.9925, -12.0213, -12.9506], [0.0, -10.004, -12.9718], [0.0, -12.0192, -10.8263], [0.0, -12.0842, -6.9838], [3.9623, -10.004, -8.6181], [2.0453, -8.0022, -8.6728], [4.0547, -10.004, -4.298], [2.2657, -7.9053, -4.2345], [1.9628, -10.004, -2.2323], [1.9964, -10.004, -15.0544], [-4.0016, -6.0024, -8.6232], [2.0453, -12.0059, -8.6728], [-4.0016, -6.0024, -4.2845], [2.2657, -12.1028, -4.2345], [-5.9899, -6.0194, -2.1087], [-6.0049, -6.0065, -15.0525], [-2.0069, -8.0058, 0.0164], [-4.0016, -6.0024, 0.0246], [-1.9925, -7.9867, -12.9506], [-4.0016, -6.0024, -12.9372], [-4.0141, -7.9897, -10.8064], [-4.0064, -8.0029, -6.5186], [0.0, -5.9377, -8.6844], [-2.017, -3.9963, -8.6198], [0.0, -5.9821, -4.2771], [-1.9989, -4.0071, -4.2903], [-2.0133, -5.9855, -2.1087], [-1.9983, -5.9983, -15.0525], [2.0069, -8.0058, 0.0164], [0.0, -5.9884, 0.024], [1.9925, -7.9867, -12.9506], [0.0, -5.9876, -12.9402], [0.0, -7.9889, -10.8263], [0.0, -8.7787, -4.615], [4.0016, -6.0024, -8.6232], [2.017, -3.9963, -8.6198], [4.0016, -6.0024, -4.2845], [1.9989, -4.0071, -4.2903], [2.0133, -5.9854, -2.1087], [1.9983, -5.9983, -15.0525], [6.0065, -8.0135, 0.017], [4.0016, -6.0024, 0.0246], [6.004, -8.005, -12.9341], [4.0016, -6.0024, -12.9372], [4.0141, -7.9897, -10.8063], [4.0064, -8.0029, -6.5186], [0.0, -14.0704, -8.6844], [-2.0452, -12.0059, -8.6728], [0.0, -14.0259, -4.2771], [-2.2657, -12.1028, -4.2345], [5.9899, -6.0194, -2.1087], [6.0049, -6.0065, -15.0525], [-1.9967, -3.9914, 0.017], [3.9959, -10.004, 0.0153], [-1.9993, -3.9998, -12.9341], [4.013, -10.004, -12.9335], [-3.9892, -4.0151, -10.8064], [-3.9968, -4.0019, -6.5186], [0.0, -2.0008, -8.6146], [5.9862, -8.0086, -8.6198], [0.0, -2.0008, -4.2946], [6.0043, -7.9977, -4.2903], [-1.9936, -2.0008, -2.1497], [-2.003, -2.0008, -15.0511], [1.9967, -3.9914, 0.017], [0.0, -2.0008, 0.0078], [1.9993, -3.9998, -12.9341], [0.0, -2.0008, -12.9256], [0.0, -3.9843, -10.8175], [0.0, -3.9929, -6.4449], [-3.9623, -10.0041, -8.6181], [-5.9862, -8.0085, -8.6198], [-4.0547, -10.004, -4.2979], [-6.0043, -7.9977, -4.2903], [1.9936, -2.0008, -2.1497], [2.003, -2.0008, -15.0511], [-2.0069, -12.0023, 0.0164], [-3.9959, -10.004, 0.0153], [-1.9925, -12.0214, -12.9506], [-4.013, -10.004, -12.9335], [3.9892, -4.0152, -10.8063], [3.9969, -4.0019, -6.5186], [-6.0065, -8.0135, 0.017], [0.0, -14.0196, 0.024], [-6.004, -8.005, -12.9341], [0.0, -14.0205, -12.9402], [0.0, -0.0173, -10.8175], [0.0, -0.0088, -6.4449], [0.0, -7.9239, -6.9838], [-1.954, -10.004, -6.4425], [-2.06, -10.004, -10.796], [0.0, -12.0062, -15.2005], [0.0, -12.059, -1.9904], [1.954, -10.004, -6.4426], [2.0599, -10.004, -10.7959], [-5.9976, -6.0203, -6.5512], [-5.9936, -6.0289, -10.6992], [-4.0004, -8.0051, -15.1798], [-4.0114, -8.0096, -2.0062], [-2.0056, -5.9845, -6.5512], [-2.0097, -5.9759, -10.6992], [0.0, -8.0018, -15.2005], [0.0, -7.949, -1.9904], [2.0056, -5.9846, -6.5513], [2.0097, -5.976, -10.6992], [4.0004, -8.0051, -15.1798], [4.0114, -8.0096, -2.0062], [5.9976, -6.0203, -6.5512], [5.9936, -6.0289, -10.6992], [-4.0028, -3.9997, -15.1798], [-3.9918, -3.9952, -2.0062], [-2.0007, -2.0008, -6.5631], [-2.0064, -2.0008, -10.6677], [0.0, -3.993, -15.1796], [0.0, -4.0021, -2.0295], [2.0008, -2.0008, -6.5631], [2.0064, -2.0008, -10.6677], [4.0028, -3.9997, -15.1798], [3.9918, -3.9952, -2.0062], [0.0, -0.0086, -15.1796], [0.0, 0.0005, -2.0295], [-0.0001, -10.004, -8.7562]]}}}, "along c": {"the hops in one period of r²SCAN's route, each in some orientation and sense": [7, 2, 6, 7], "limiting hop": {"r²SCAN": 7, "PBEsol": 7, "RPBE": 7}, "migration barrier, eV": {"r²SCAN": 4.53, "PBEsol": 4.12, "RPBE": 4.08, "spread": "0.46 eV, or 11% of their mean size"}, "each method's limiting saddle over the plain Zr interstitial, eV": {"r²SCAN": 4.51, "PBEsol": 3.94, "RPBE": 3.95}, "activation energy, with its formation, eV": {"r²SCAN": 8.21, "PBEsol": 7.87, "RPBE": 7.53, "spread": "0.68 eV, or 9% of their mean size"}, "r²SCAN migration volume": 11.4, "rates": {"r²SCAN unstable mode, i THz": 1.5, "r²SCAN Vineyard prefactor from form 1, in the fixed cell, THz": 74.0, "prefactor with thermal expansion, as used, THz": 1600.0, "log10 of the passages over one such saddle each way, per second, over the number of defects in the lowest form": {"100 °C": {"r²SCAN": -46.0, "PBEsol": -40.4, "RPBE": -39.9, "spread": 6.1}, "300 °C": {"r²SCAN": -24.6, "PBEsol": -21.0, "RPBE": -20.6, "spread": 4.0}, "400 °C": {"r²SCAN": -18.7, "PBEsol": -15.6, "RPBE": -15.3, "spread": 3.4}}}, "log10 of the defect's own diffusion coefficient at 300 °C, in cm²/s": {"r²SCAN": -38.9, "PBEsol": -35.3, "RPBE": -34.9}, "limiting saddle, in r²SCAN": {"moving atoms": [{"element": "Zr", "off the straight line": 0.6, "neighbours": {"Zr": "1 at 2.29", "Al": "1 at 2.53, 2 at 2.61, 2 at 3.02"}}, {"element": "Zr", "off the straight line": 0.58, "neighbours": {"Zr": "1 at 2.29", "Al": "1 at 2.52, 2 at 2.72, 2 at 2.84, 2 at 2.86, 2 at 3.12"}}, {"element": "Al", "off the straight line": 0.09, "neighbours": {"Al": "1 at 2.68, 2 at 2.76, 1 at 2.77, 1 at 2.95, 1 at 3.00, 1 at 3.14, 1 at 3.25", "Zr": "1 at 2.72, 2 at 2.94, 1 at 3.03"}}, {"element": "Al", "off the straight line": 0.2, "neighbours": {"Al": "1 at 2.68, 2 at 2.76, 1 at 2.77, 1 at 2.95, 1 at 3.00, 1 at 3.14, 1 at 3.25", "Zr": "1 at 2.72, 2 at 2.94, 1 at 3.03"}}, {"element": "Al", "off the straight line": 0.02, "neighbours": {"Al": "1 at 2.76, 2 at 2.92, 4 at 2.94, 1 at 2.98", "Zr": "2 at 2.81, 1 at 2.83, 1 at 2.85"}}], "structure": {"elements, in order": "Al96Zr33", "positions": [[-1.915, -8.0819, -8.5691], [-0.0108, -10.0027, -4.2619], [-2.0177, -7.9987, -4.275], [-2.0088, -10.0068, -2.1614], [-2.0213, -10.0194, -15.088], [1.985, -12.0051, -0.0247], [-0.0076, -10.0003, 0.0058], [2.0334, -12.173, -13.0774], [0.1001, -10.2158, -12.9157], [0.032, -11.9204, -10.6665], [-0.0253, -12.0302, -6.3359], [3.9896, -10.0407, -8.5881], [2.2166, -7.8248, -8.3296], [3.9944, -10.0096, -4.2928], [1.9867, -8.0052, -4.2619], [1.9885, -10.0046, -2.1522], [2.0086, -10.0247, -15.1036], [-3.964, -6.0653, -8.5966], [2.0246, -12.0055, -8.5882], [-4.011, -6.004, -4.3007], [1.9935, -12.0104, -4.2928], [-6.0124, -6.0072, -2.1788], [-6.017, -6.0203, -15.1215], [-2.0009, -8.0138, -0.0102], [-4.0118, -6.005, -0.0362], [-2.4373, -8.082, -13.0546], [-4.0139, -6.0032, -12.9687], [-4.0134, -8.0141, -10.6878], [-4.0191, -8.0003, -6.4348], [0.0658, -6.1012, -8.5692], [-1.9508, -4.0522, -8.5966], [-0.0174, -5.9985, -4.2751], [-2.0121, -4.0051, -4.3007], [-2.0104, -6.0057, -2.1834], [-2.0146, -6.0015, -15.1253], [1.9842, -8.0085, 0.0058], [-0.0023, -6.0152, -0.0102], [2.1998, -8.1163, -12.9156], [0.066, -5.5789, -13.0546], [-0.225, -7.7911, -12.198], [-0.0064, -8.0097, -6.3754], [4.0041, -5.934, -8.5714], [1.9824, -3.9971, -8.5778], [4.0007, -6.0005, -4.2633], [1.9879, -3.9912, -4.2781], [1.9907, -6.0073, -2.1615], [2.0033, -5.9949, -15.0881], [5.9979, -8.0026, -0.0127], [3.9973, -6.0119, -0.0038], [6.0103, -7.9924, -12.9244], [3.9993, -6.0043, -12.9089], [3.9045, -8.048, -10.6664], [4.0141, -7.9908, -6.336], [-0.0122, -13.9702, -8.5954], [-2.0822, -12.0202, -8.5713], [-0.0068, -14.021, -4.2867], [-2.0157, -12.0169, -4.2632], [5.9949, -6.0078, -2.1639], [5.9994, -6.0123, -15.0509], [-2.0112, -4.0043, -0.0362], [3.989, -10.0011, -0.0248], [-2.0127, -4.0023, -12.9687], [4.157, -10.0496, -13.0774], [-3.72, -4.296, -10.7348], [-4.006, -4.01, -6.4361], [-0.0157, -1.9935, -8.598], [5.9542, -8.0038, -8.5954], [-0.0117, -2.0042, -4.3012], [6.0049, -8.0092, -4.2868], [-2.0089, -2.0037, -2.1788], [-1.9958, -1.9991, -15.1215], [2.0017, -4.0088, -0.0209], [-0.0048, -1.9945, -0.0328], [2.0701, -3.9557, -12.9362], [-0.0134, -2.0068, -12.9365], [-0.002, -4.0028, -10.6879], [-0.0158, -3.997, -6.4348], [-4.019, -9.9984, -8.5778], [-6.0227, -8.0004, -8.598], [-4.025, -10.0041, -4.278], [-6.0119, -8.0043, -4.3012], [1.9918, -2.0047, -2.183], [1.9956, -2.0086, -15.0793], [-2.0042, -12.0135, -0.0038], [-4.0073, -10.0178, -0.0209], [-2.0118, -12.0154, -12.9089], [-4.0605, -10.0862, -12.9362], [3.9922, -4.0051, -10.736], [3.9833, -3.9962, -6.409], [-6.0217, -8.0114, -0.0328], [-0.0135, -14.0141, -0.0127], [-6.0093, -8.0027, -12.9365], [-0.0237, -14.0265, -12.9244], [-0.0192, 0.0063, -10.7622], [-0.0132, 0.0003, -6.4432], [-0.1914, -10.2327, -8.3294], [-2.0733, -10.0208, -6.444], [-2.0578, -9.9982, -10.682], [-0.0114, -12.0176, -15.1985], [-0.0071, -12.0088, -2.0376], [1.9844, -10.0005, -6.5338], [2.5118, -10.5276, -10.9591], [-6.0064, -6.0084, -6.5505], [-6.0, -5.9987, -10.665], [-4.046, -8.0143, -15.2531], [-4.0113, -8.0067, -2.0418], [-1.9929, -6.0232, -6.5458], [-1.8535, -6.1627, -10.6905], [-0.0113, -8.0048, -15.1351], [-0.0082, -8.0079, -2.0334], [2.0047, -5.9429, -6.4441], [1.9822, -5.9584, -10.682], [4.0015, -8.0047, -15.1985], [3.9927, -8.009, -2.0376], [5.9939, -6.0068, -6.5276], [5.9886, -6.0013, -10.6535], [-3.9933, -4.0229, -15.2483], [-4.0135, -4.0026, -2.0518], [-2.0077, -2.0097, -6.5505], [-2.0174, -2.0161, -10.6649], [-0.0018, -3.9702, -15.2531], [-0.0094, -4.0048, -2.0418], [1.9812, -1.9941, -6.546], [1.9859, -1.9988, -10.6545], [4.0002, -4.013, -15.2049], [3.9946, -4.0075, -2.0343], [-0.0023, -0.0106, -15.2031], [-0.0109, -0.002, -2.0513], [0.9569, -8.9734, -10.3055]]}}}}, "for reference, copper's vacancy, calculated alike": {"migration barrier, eV": {"r²SCAN": 0.81, "PBEsol": 0.82, "RPBE": 0.69}, "activation energy, with its formation, eV": {"r²SCAN": 1.96, "PBEsol": 2.07, "RPBE": 1.68}}, "doubts": ["Some of these results are doubtful; see the notes after them."], "notes_on_the_results": {"doubts": ["The potential's search left paths untried or unsettled that might be lower along c."]}, "run_times": ["r²SCAN relaxation of the crystal, and its stresses in each functional, in our DFT code (8 atoms): 140 s on 16 vCPUs (AMD EPYC).", "r²SCAN relaxation in our DFT code (128 atoms): 16 s on 16 vCPUs (AMD EPYC).", "r²SCAN single point, with a search for lower electronic states, in our DFT code (128 atoms): 191 s on 16 vCPUs (AMD EPYC).", "PBEsol single point, with a search for lower electronic states, in our DFT code, 10 runs (128 to 129 atoms): 12 to 20 s each on one H200.", "RPBE single point, with a search for lower electronic states, in our DFT code, 8 runs (128 to 129 atoms): 14 to 20 s each on one H200.", "r²SCAN vibrations in our DFT code, 4 runs (128 to 129 atoms): 14 to 223 s each on one H200.", "search for forms and paths on a learned potential (129 atoms): 4,928 s on 16 vCPUs (AMD EPYC).", "r²SCAN single points on proposed structures in our DFT code, 3 runs (129 atoms): 134 to 201 s each on 16 vCPUs (AMD EPYC).", "r²SCAN relaxation in our DFT code, 5 runs (129 atoms): 8 to 17 s each on one H200.", "r²SCAN climbing-image elastic band in our DFT code, 4 runs (129 atoms): 17 to 19 s each on one H200.", "r²SCAN single point, with a search for lower electronic states, in our DFT code, 9 runs (129 atoms): 16 to 23 s each on one H200.", "RPBE single point, with a search for lower electronic states, in our DFT code, 7 runs (129 atoms): 13 to 25 s each on one H100.", "search for forms and paths on a learned potential (129 atoms): 3,159 s on 32 vCPUs (Intel Xeon).", "r²SCAN single points on proposed structures in our DFT code, 2 runs (129 atoms): 13 to 14 s each on one H100.", "r²SCAN relaxation in our DFT code, 2 runs (129 atoms): 11 to 23 s each on one H100.", "r²SCAN climbing-image elastic band in our DFT code, 4 runs (129 atoms): 24 to 53 s each on one H100.", "r²SCAN single point, with a search for lower electronic states, in our DFT code, 5 runs (129 atoms): 19 to 21 s each on one H100.", "PBEsol single point, with a search for lower electronic states, in our DFT code, 5 runs (129 atoms): 14 to 19 s each on one H100.", "r²SCAN vibrations, for some of the atoms, in our DFT code, 6 runs (129 atoms): 75 to 94 s each on one H100."]}